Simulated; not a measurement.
{"property": "nucleation of a metal on a surface: a small cluster, flat against heaped", "metal": "Sb", "atoms": 4, "substrate": "monolayer MoTe₂", "series": ["Sb clusters on monolayer MoTe₂, by the number of atoms", "Clusters of 4 atoms on monolayer MoTe₂, by the metal", "Clusters of 4 Sb atoms, by the substrate"], "slab": "It's one free-standing layer. Its cell has 48 atoms.", "method": "Plane-wave PAW DFT, with a dipole correction, a 2×2 k-mesh and 0.03 eV of Gaussian smearing, from which the energies are extrapolated to none. r²SCAN+rVV10 (cutoff 450 eV) chose the structures. PBEsol (420 eV) and rev-vdW-DF2 (420 eV) relaxed those again wherever they give a value, with no wider search. Each of these has its own lattice constant. HSE06+D3(BJ) (420 eV) gives single points on r²SCAN+rVV10's structures. In the DFT code each final energy had a search for lower electronic states with collinear spins, which doesn't try every magnetic order. There is no spin–orbit, zero-point or thermal term, and no vibrations were calculated. The free atom is in each method's lowest state, which needn't be the real atom's.", "search": "The learned potentials PET-MAD-S v1.6.0 and PET-OMat-S v1.0.0 (with D3) and a third one relaxed 450 random, grown and altered starts, and any that split or came within 4.3 Å of its periodic image was dropped. r²SCAN+rVV10 at 450 eV on a 1×1 k-mesh shifted off Γ began to relax 16 of their low structures, and went on with 8, of which 3 had the full settings. A potential also chose some of the relaxations' steps, but every structure here ends on DFT's own forces (at most 0.06 eV/Å, or 0.08 in the other relaxed methods).", "definitions": "A cluster is heaped if an atom sits on top of others, or stands over 1.2 Å above one and clearly further from the slab, so an upright one counts. Any other is called flat, and can be tilted, puckered or even three-dimensional. Either may be a saddle. One under which a bond of the slab has parted counts apart, as reacted. Reactions, alloying and defects weren't searched for. But for their difference, the energies are of the lower of flat and heaped, and a positive binding is a gain.", "known_errors": "This method missed our own marks against measurements. In r²SCAN+rVV10, dimers' binding on metals had a median error of 47% (0.09 eV; always guessing the measured median gives 34%), too strong in 6 of 14, with the right sign in 10 of 11 changes over 0.1 eV. Lone atoms' binding, nearly all on metals, had a median error of 26% (0.53 eV; always guessing the measured median gives 15%), too strong in 21 of 26, with the right sign in 48 of 62 changes over 0.1 eV. Whether the flat cluster of six is the lower gave the observed wetting in 50 of 59 pairs, and wrongly said 'wets' in 9 and 'does not wet' in 0, while guessing that metals alone are wetted gets 50. No nitride, silica or passivated face was among these. A search of twice the effort from another seed, on 25 random pairs of this sort, ended over 0.1 eV lower for 8 of 129 structures and as much higher for 1 (by at most 1.2 eV, or 11% of that one's binding against free atoms). It found 6 forms that the first hadn't, and missed 3. With a denser mesh (and a metal one layer thicker) or a wider sheet, the binding per atom of 12 clusters of four against free atoms moved by at most 0.09 eV (2%). Heaped less flat moved by at most 0.11 eV (10% of its mean size), but for one case whose new search missed the lowest heap, by 2.0 eV.", "energies_eV": {"heaped less flat, for the whole cluster (positive if flat is lower)": {"r²SCAN+rVV10": -1.58, "PBEsol": -1.75, "rev-vdW-DF2": -1.61, "HSE06+D3(BJ)": -1.45}, "binding per atom, against lone adatoms": {"r²SCAN+rVV10": 2.01, "PBEsol": 2.09, "rev-vdW-DF2": 1.99, "HSE06+D3(BJ)": 1.9}, "binding of the last atom, against a lone adatom": {"r²SCAN+rVV10": 3.35, "PBEsol": 3.46, "rev-vdW-DF2": 3.26}, "binding per atom, against free atoms": {"r²SCAN+rVV10": 2.41, "PBEsol": 2.7, "rev-vdW-DF2": 2.56, "HSE06+D3(BJ)": 2.58}, "binding against two clusters, of 2 and 2 atoms": {"r²SCAN+rVV10": 3.23, "PBEsol": 3.26, "rev-vdW-DF2": 2.85, "HSE06+D3(BJ)": 3.12}}, "agreement_on_the_sign": {"heaped less flat, for the whole cluster (positive if flat is lower)": "all 4 methods agree", "binding per atom, against lone adatoms": "all 4 methods agree"}, "structures_in_r²SCAN+rVV10": {"surface_cell_ang": [[14.16, 0.0], [7.08, 12.26]], "flat": {"shape": "three-dimensional", "raised_atoms": 0, "distances_between_neighbours_ang": [2.77, 2.77, 2.77, 2.77], "each_atom's_nearest_in_the_slab_ang": ["Te 4.34", "Te 4.31", "Te 3.80", "Te 3.64"], "heights_over_the_clean_slab's_highest_atom_but_H_ang": [4.01, 3.98, 3.28, 3.3], "largest_move_of_a_slab_atom_but_H_ang": 0.02, "bader_charge_e": 0.05, "atoms'_Hirshfeld_moments_muB": [-0.6, -0.6, 0.5, 0.6], "moment_of_the_cell_muB": 0.0, "highest_filled_and_lowest_empty_level_on_the_mesh_from_the_vacuum_eV": [-5.05, -4.04], "binding_within_the_cluster_lifted_off_and_frozen_eV": 7.31, "binding_of_that_frozen_cluster_to_the_slab_eV": 0.76, "distance_to_its_periodic_image_ang": 10.3, "atoms_from_its_middle_ang": ["Sb 1.91 0.06 0.37", "Sb -1.91 -0.07 0.34", "Sb 0.07 -1.88 -0.36", "Sb -0.06 1.88 -0.35"], "nearest_slab_atoms_ang": ["Te 0.01 0.37 -3.65", "Te 1.80 -2.70 -3.65", "Te -1.77 -2.70 -3.64", "Te -1.76 3.44 -3.64", "Te 1.78 3.44 -3.64"]}, "heaped": {"shape": "three-dimensional", "raised_atoms": 1, "distances_between_neighbours_ang": [2.82, 2.82, 2.82, 2.83, 2.83, 2.83], "each_atom's_nearest_in_the_slab_ang": ["Te 4.02", "Te 4.02", "Te 4.00", "Te 5.98"], "heights_over_the_clean_slab's_highest_atom_but_H_ang": [3.58, 3.58, 3.72, 5.94], "largest_move_of_a_slab_atom_but_H_ang": 0.03, "bader_charge_e": 0.04, "atoms'_Hirshfeld_moments_muB": [0.0, 0.0, 0.0, 0.0], "moment_of_the_cell_muB": 0.0, "highest_filled_and_lowest_empty_level_on_the_mesh_from_the_vacuum_eV": [-5.1, -3.72], "binding_within_the_cluster_lifted_off_and_frozen_eV": 9.05, "binding_of_that_frozen_cluster_to_the_slab_eV": 0.59, "distance_to_its_periodic_image_ang": 11.3, "atoms_from_its_middle_ang": ["Sb 1.45 0.72 -0.62", "Sb -1.38 0.84 -0.63", "Sb -0.07 -1.66 -0.48", "Sb 0.00 0.10 1.73"], "nearest_slab_atoms_ang": ["Te 0.00 -0.28 -4.24", "Te -1.77 2.80 -4.22", "Te 1.77 2.79 -4.21", "Te 3.54 -0.28 -4.21", "Te -3.54 -0.28 -4.21", "Te -1.77 -3.34 -4.21", "Te 1.77 -3.34 -4.21"]}}, "states_in_HSE06+D3(BJ)": {"flat": {"moment_of_the_cell_muB": 0.0, "highest_filled_and_lowest_empty_level_on_the_mesh_from_the_vacuum_eV": [-5.2, -3.87]}, "heaped": {"moment_of_the_cell_muB": 0.0, "highest_filled_and_lowest_empty_level_on_the_mesh_from_the_vacuum_eV": [-5.27, -3.53]}, "clean slab": {"band_edges_from_the_vacuum_on_a_3x3_mesh_through_Gamma_eV": [-5.21, -3.7]}, "D3's_part_of_heaped_less_flat_which_can_jump_with_coordination_eV": 0.32}, "lone_adatom": {"binding_against_the_free_atom_eV": {"r²SCAN+rVV10": 0.4, "PBEsol": 0.61, "rev-vdW-DF2": 0.57, "HSE06+D3(BJ)": 0.68}, "in_r²SCAN+rVV10": {"each_atom's_nearest_in_the_slab_ang": ["Te 2.70"], "heights_over_the_clean_slab's_highest_atom_but_H_ang": [2.57], "largest_move_of_a_slab_atom_but_H_ang": 0.12, "bader_charge_e": -0.01, "atoms'_Hirshfeld_moments_muB": [0.9], "moment_of_the_cell_muB": 1.0, "highest_filled_and_lowest_empty_level_on_the_mesh_from_the_vacuum_eV": [-4.6, -4.15]}}, "free_atom's_unpaired_electrons": {"r²SCAN+rVV10": 3.0, "PBEsol": 3.0, "rev-vdW-DF2": 3.0, "HSE06+D3(BJ)": 3.0}, "clean_slab_in_r²SCAN+rVV10": {"band_edges_from_the_vacuum_on_a_3x3_mesh_through_Gamma_eV": [-5.07, -3.9]}, "other_runs": "Those of the lone adatom, the clean slab and the other references are in this pair's record of two atoms, and each smaller cluster's in its own.", "run_times": ["relaxations with a learned potential, and not DFT, 5 runs (52 atoms): 1 to 9 s each on one shared H100.", "search for a cluster's structures on the learned potential PET-MAD-S v1.6.0 (52 atoms): 150 s on 8 vCPUs (Intel Xeon).", "search for a cluster's structures on the learned potential PET-OMat-S v1.0.0 (52 atoms): 150 s on 8 vCPUs (Intel Xeon).", "r²SCAN+rVV10 points of a first look at a cluster, in the DFT code, 7 runs (52 atoms): 12 to 18 s each on one H100.", "r²SCAN+rVV10 points of a first look at a cluster (first steps chosen on PET-MAD-S v1.6.0, corrected to them), in the DFT code, 4 runs (52 atoms): 15 to 50 s each on one H100.", "r²SCAN+rVV10 points of a first look at a cluster (first steps chosen on PET-OMat-S v1.0.0, corrected to them), in the DFT code, 5 runs (52 atoms): 16 to 17 s each on one H100.", "r²SCAN+rVV10 points that relax a cluster, in the DFT code, 2 runs (52 atoms): 13 to 36 s each on one H100.", "r²SCAN+rVV10 points that relax a cluster (first steps chosen on PET-OMat-S v1.0.0, corrected to them), in the DFT code, 2 runs (52 atoms): 14 to 27 s each on one H100.", "r²SCAN+rVV10 points that relax a cluster, with the search for lower states, in the DFT code, 2 runs (52 atoms): 26 to 28 s each on one H100.", "r²SCAN+rVV10 points that relax a cluster, with the search for lower states (first steps chosen on PET-MAD-S v1.6.0, corrected to them), in the DFT code (52 atoms): 31 s on one H100.", "PBEsol points that relax a cluster, with the search for lower states, in the DFT code (52 atoms): 25 s on one H100.", "rev-vdW-DF2 points that relax a cluster, with the search for lower states, in the DFT code (52 atoms): 25 s on one H100.", "HSE06+D3(BJ) single point of a cluster on its slab, with the search for lower states, in the DFT code, 2 runs (52 atoms): 56 to 73 s each on one H100.", "r²SCAN+rVV10 single points of a cluster lifted off its slab, with the search for lower states, in the DFT code, 2 runs (4 atoms): 9 to 10 s each on one H100.", "PBEsol points that relax a cluster, with the search for lower states (first steps chosen on PET-MAD-S v1.6.0, corrected to them), in the DFT code (52 atoms): 27 s on one H100.", "rev-vdW-DF2 points that relax a cluster, with the search for lower states (first steps chosen on PET-MAD-S v1.6.0, corrected to them), in the DFT code (52 atoms): 22 s on one H100."]}